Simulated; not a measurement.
{"series": "Adsorption of the compounds MCl4 on bare hexagonal La₂O₃(0001), beyond DFT", "what_changes": "the central atom M", "about": "These values are gathered from the members' own records, and the series may have further members that aren't given here. A pair of members is compared in the methods that have both. The methods disagree on it if two put it in opposite orders, each by more than any stated margin, and it's otherwise too close to tell if one is within that margin. Signs are counted likewise. A percentage is null where the mean size is within the margin. Agreement between methods doesn't show that they're right.", "quantities": [{"quantity": "adsorption energy, in eV", "methods_and_checks": ["Plane-wave PAW DFT, with one adsorbate in a periodic slab's cell. A learned potential proposed the poses, r²SCAN+rVV10 relaxed the best, and the other functionals took its lowest structure, which they relaxed again on metals and left as it was elsewhere, so another form may be lower in them. Each value is for the lowest structure found in which the adsorbate stays whole, counted from the clean slab and the free adsorbate, and is negative for binding. A member that reacted in every start, or in effect in its lowest structure, is missing. Reactions weren't searched for and no barrier was calculated, so a member with no remark on a lower product may be only metastable too. Members can also differ in their cell, as each one's coverage shows, and unlike surfaces in their slab's thickness and in how fully they're ended. The methods beyond DFT are single points on r²SCAN+rVV10's structures. The RPA takes the whole slab and PBEsol's orbitals, and rSE adds renormalised single excitations. A CCSD(T)-corrected value is RPA+rSE's on the slab, or failing that r²SCAN+rVV10's, plus CCSD(T)'s difference from it on a capped cluster."], "members": [{"member": "SiCl4", "note": "0.8 per nm²; Si bonded to the surface's O at 1.68 Å; the search also met a lower product of a reaction, at -2.82 eV in r²SCAN+rVV10; in r²SCAN+rVV10 its class is unchecked against measurements; in RPA+rSE its class is unchecked against measurements", "RPA+rSE": -1.49, "RPA": -1.51, "r²SCAN+rVV10": -1.75, "rev-vdW-DF2": -1.45, "RPBE-D3": -1.15, "HSE06-D3": -2.22, "ωB97M-V": -1.76}, {"member": "TiCl4", "note": "0.8 per nm²; Ti bonded to the surface's O at 1.73 Å; in r²SCAN+rVV10 its class is unchecked against measurements; in RPA+rSE its class is unchecked against measurements", "RPA+rSE": -2.53, "RPA": -2.63, "r²SCAN+rVV10": -2.82, "rev-vdW-DF2": -2.34, "RPBE-D3": -2.09, "HSE06-D3": -3.36, "ωB97M-V": -2.93}, {"member": "HfCl4", "note": "0.8 per nm²; Hf bonded to the surface's O at 1.89 Å; in r²SCAN+rVV10 its class is unchecked against measurements; in RPA+rSE its class is unchecked against measurements", "RPA+rSE": -2.68, "RPA": -2.7, "r²SCAN+rVV10": -2.9, "rev-vdW-DF2": -2.43, "RPBE-D3": -2.16, "HSE06-D3": -3.36, "ωB97M-V": -2.97}], "agreement": {"margin": 0.05, "all methods": {"on_each_member's_sign": {"agree": 3, "disagree": 0}, "on_each_pair's_order": {"agree": 2, "disagree": 0, "too_close_to_tell": 1}}, "RPA against RPA+rSE": {"on_each_member's_sign": {"agree": 3, "disagree": 0}, "on_each_pair's_order": {"agree": 3, "disagree": 0}, "mean_difference": -0.0467, "mean_absolute_difference_as_percent_of_the_mean_size": 2.1, "mean_absolute_difference_in_changes_between_members_as_percent_of_their_mean_size": 6.7}, "r²SCAN+rVV10 against RPA+rSE": {"on_each_member's_sign": {"agree": 3, "disagree": 0}, "on_each_pair's_order": {"agree": 3, "disagree": 0}, "mean_difference": -0.257, "mean_absolute_difference_as_percent_of_the_mean_size": 11.5, "mean_absolute_difference_in_changes_between_members_as_percent_of_their_mean_size": 5.9}, "rev-vdW-DF2 against RPA+rSE": {"on_each_member's_sign": {"agree": 3, "disagree": 0}, "on_each_pair's_order": {"agree": 3, "disagree": 0}, "mean_difference": 0.16, "mean_absolute_difference_as_percent_of_the_mean_size": 7.2, "mean_absolute_difference_in_changes_between_members_as_percent_of_their_mean_size": 17.6}, "RPBE-D3 against RPA+rSE": {"on_each_member's_sign": {"agree": 3, "disagree": 0}, "on_each_pair's_order": {"agree": 3, "disagree": 0}, "mean_difference": 0.433, "mean_absolute_difference_as_percent_of_the_mean_size": 19.4, "mean_absolute_difference_in_changes_between_members_as_percent_of_their_mean_size": 15.1}, "HSE06-D3 against RPA+rSE": {"on_each_member's_sign": {"agree": 3, "disagree": 0}, "on_each_pair's_order": {"agree": 2, "disagree": 0, "too_close_to_tell": 1}, "mean_difference": -0.747, "mean_absolute_difference_as_percent_of_the_mean_size": 33.4, "mean_absolute_difference_in_changes_between_members_as_percent_of_their_mean_size": 12.6}, "ωB97M-V against RPA+rSE": {"on_each_member's_sign": {"agree": 3, "disagree": 0}, "on_each_pair's_order": {"agree": 2, "disagree": 0, "too_close_to_tell": 1}, "mean_difference": -0.32, "mean_absolute_difference_as_percent_of_the_mean_size": 14.3, "mean_absolute_difference_in_changes_between_members_as_percent_of_their_mean_size": 10.9}}}]}